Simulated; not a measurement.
{"property": "segregation of a dopant, solute or vacancy to a planar fault", "host": "Al3Sc", "host_structure": "L1₂", "fault": "antiphase boundary on (1 1 1), with a shift of 1/2[1 -1 0]", "guest": "Zr on a site of Al", "series": ["Guests on sites of Al at the antiphase boundary on (1 1 1), with a shift of 1/2[1 -1 0] in L1₂ Al3Sc"], "definition": "A segregation energy is that of the cell with the guest at a site, less that with it at the reference, 10.6 Å from the fault's middle. A negative one means that the fault binds the guest.", "method": "r²SCAN, with plane waves and PAW, in a fixed periodic cell of 120 sites, in which the faults lie 24 Å apart and the guest 10.0 Å from its images. The learned potential PET-MAD, which knows no charge, relaxed 15 starts, with the guest or its neighbours pushed off each site. r²SCAN relaxed every atom, from each ideal site, keeping each start's symmetry. The plane waves faded out smoothly about a cutoff of 330 eV, with Gaussian smearing of 0.2 eV, and energies are taken to zero width. It was relaxed on 3×3×1 k-points, and its energy is on 7×7×2. The DFT code's search for lower electronic states ran on each final structure, on the coarser mesh, and included magnetic ones. PBEsol and RPBE repeated the main sites as single points on r²SCAN's structures, at 300 and 300 eV. The structures were scaled by 0.996 for PBEsol and 1.013 for RPBE, which brings the pure host to that functional's own volume. There is no spin–orbit coupling, and no vibration or temperature. Neighbours are listed out to 3.53 Å, or to 1.22 times the nearest one's distance if that is more.", "known_errors": "These segregation energies haven't been checked against measurements. Wider or longer cells, or denser k-meshes, moved the energies of ten substitutional solutes in nonmagnetic elemental metals by 0.005 eV (5%) on average, and at most by 0.02. Larger cells weren't tried in compounds. A search with three times the starts and no symmetry changed one of 13 cases drawn at random, none of them an interstitial, by over 0.01 eV. That was Ni in TiN, by 0.06, which can leave its site in several directions. A metal's expansion is an estimate, corrected by the finer mesh's stress and a guessed stiffness, and can differ by 0.05 Å from its relaxed structure's.", "segregation_energy_on_the_site_nearest_the_fault's_middle_eV": {"r2SCAN": -0.379, "PBEsol": -0.338, "RPBE": -0.317}, "agreement": "The methods agree on the sign. They span 0.062, or 18% of their mean size.", "lowest_site_near_the_fault": {"height_ang": -1.1, "segregation_energy_eV": {"r2SCAN": -1.768, "PBEsol": -1.606, "RPBE": -1.519}}, "sites": [{"height_ang": -1.05, "segregation_energy_eV": {"r2SCAN": -0.379, "PBEsol": -0.338, "RPBE": -0.317}, "r2SCAN": {"without_the_guest": {"neighbours_ang": "1 Al at 2.796, 2 Al at 2.881, 1 Sc at 2.891, 2 Al at 2.899, 1 Sc at 2.902, 1 Al at 2.921, 1 Al at 2.966, 1 Sc at 2.985, 1 Al at 2.991, 1 Sc at 3.035", "bader_charge_e": -0.46}, "neighbours_ang": "1 Al at 2.852, 1 Al at 2.888, 2 Al at 2.916, 1 Al at 2.924, 1 Sc at 2.932, 1 Al at 2.963, 1 Sc at 2.963, 1 Al at 3.003, 1 Al at 3.022, 1 Sc at 3.022, 1 Sc at 3.054", "move_off_the_site_ang": 0.08, "bader_charge_e": 0.48, "segregation_on_the_coarser_mesh_eV": -0.421}}, {"height_ang": -1.1, "segregation_energy_eV": {"r2SCAN": -1.768, "PBEsol": -1.606, "RPBE": -1.519}, "r2SCAN": {"without_the_guest": {"neighbours_ang": "1 Al at 2.868, 2 Al at 2.882, 2 Sc at 2.894, 2 Al at 2.898, 2 Al at 2.921, 1 Sc at 2.928, 2 Al at 2.945", "bader_charge_e": -0.26}, "neighbours_ang": "1 Al at 2.794, 2 Al at 2.814, 4 Al at 2.916, 2 Sc at 2.997, 2 Al at 3.088, 1 Sc at 3.139", "move_off_the_site_ang": 0.24, "bader_charge_e": 0.64, "segregation_on_the_coarser_mesh_eV": -1.82}}, {"height_ang": -3.53, "segregation_energy_eV": {"r2SCAN": -0.105}, "r2SCAN": {"without_the_guest": {"neighbours_ang": "1 Sc at 2.831, 1 Al at 2.871, 1 Al at 2.881, 2 Sc at 2.888, 1 Sc at 2.891, 2 Al at 2.897, 2 Al at 2.907, 1 Al at 2.945, 1 Al at 2.966", "bader_charge_e": -0.44}, "neighbours_ang": "1 Al at 2.827, 1 Al at 2.849, 2 Al at 2.882, 2 Sc at 2.946, 1 Sc at 2.993, 1 Al at 3.014, 1 Al at 3.037, 1 Al at 3.045, 1 Sc at 3.049, 1 Al at 3.069", "move_off_the_site_ang": 0.3, "bader_charge_e": 0.47, "segregation_on_the_coarser_mesh_eV": -0.107}}, {"height_ang": -10.62, "segregation_energy_eV": {"r2SCAN": -0.002}, "r2SCAN": {"without_the_guest": {"neighbours_ang": "1 Sc at 2.883, 6 Al at 2.891, 3 Sc at 2.890, 2 Al at 2.895", "bader_charge_e": -0.42}, "neighbours_ang": "2 Al at 2.889, 2 Al at 2.895, 4 Al at 2.902, 2 Sc at 2.973, 1 Sc at 2.983, 1 Sc at 2.990", "move_off_the_site_ang": 0.01, "bader_charge_e": 0.52, "moment_muB": 0.41, "segregation_on_the_coarser_mesh_eV": -0.02}}, {"height_ang": -10.63, "role": "the reference", "stands_at_eV": 0.0, "r2SCAN": {"without_the_guest": {"neighbours_ang": "1 Sc at 2.883, 5 Al at 2.890, 3 Sc at 2.890, 3 Al at 2.896", "bader_charge_e": -0.42}, "neighbours_ang": "3 Al at 2.889, 1 Al at 2.893, 3 Al at 2.901, 1 Al at 2.904, 2 Sc at 2.974, 1 Sc at 2.986, 1 Sc at 2.991", "move_off_the_site_ang": 0.01, "bader_charge_e": 0.52}}], "relaxation_volume_at_the_reference_from_the_cell's_pressure_r2SCAN_ang3": 12.9, "clean_fault_r2SCAN": {"energy_mJ_per_m2": 603, "expansion_along_the_normal_ang": 0.19, "volume_for_each_site_ang3": 17.22}, "perfect_crystal_r2SCAN": {"space_group": "Pm-3m (221)", "unstrained_cell_to_which_the_indices_refer": {"a_ang": 4.087, "b_ang": 4.087, "c_ang": 4.087, "alpha": 90.0, "beta": 90.0, "gamma": 90.0}, "bulk_modulus_at_fixed_shape_and_sites_GPa": 94}, "structures_r2SCAN": {"about": "The atoms are those nearest the guest, in Å from it, with z along the fault's normal.", "cell_ang": [[8.669, -5.005, 0.0], [0.0, 10.01, 0.0], [-1.324, -0.765, 23.814]], "at_a_height_of_-1.05_ang": ["Zr 0.000 0.000 0.000", "Al -1.386 -0.869 2.336", "Al -1.403 2.524 -0.060", "Al -2.911 -0.088 -0.110", "Al 1.539 -0.871 2.321", "Al 2.921 -0.051 -0.113", "Sc 1.502 2.506 -0.246", "Sc -1.435 -2.583 -0.213", "Al 1.497 -2.557 -0.024", "Al 1.453 0.764 -2.514", "Sc 0.085 1.683 2.508", "Al 0.033 -1.704 -2.496", "Sc -1.470 0.801 -2.554", "Al -2.771 1.643 2.239", "Al 0.103 -3.327 2.273", "Al 2.948 1.632 2.255", "Al 0.002 3.281 -2.529", "Al -2.876 -1.725 -2.521", "Al 2.890 -1.721 -2.521", "Al -4.231 -0.876 2.344", "Sc -4.300 2.455 -0.258", "Al -1.364 4.181 2.294", "Al 0.028 4.971 -0.086", "Al -1.335 0.794 4.774", "Al -2.866 3.302 -2.529", "Sc -2.824 -3.375 2.486", "Al 2.918 3.272 -2.537", "Al 1.564 0.794 4.756", "Sc 0.117 -1.709 4.790", "Sc 4.365 0.778 -2.529"], "at_the_reference": ["Zr 0.000 0.000 0.000", "Al -1.433 2.506 -0.009", "Al -2.889 -0.012 -0.007", "Al 1.443 -2.506 0.005", "Al 2.893 0.003 0.003", "Al 0.014 1.664 2.374", "Al 1.450 0.832 -2.372", "Al 0.004 -1.672 -2.372", "Al -1.438 -0.846 2.377", "Sc 1.492 2.573 -0.003", "Sc -1.480 -2.581 -0.004", "Sc 1.496 -0.866 2.434", "Sc -1.486 0.857 -2.450", "Al -2.867 1.652 2.360", "Al 2.875 -1.658 -2.361", "Al 0.011 3.317 -2.373", "Al -2.867 -1.669 -2.372", "Al 2.874 1.662 2.375", "Al -0.003 -3.326 2.374", "Sc -4.329 2.499 -0.004", "Al 0.006 5.001 -0.001", "Al -2.889 -3.337 2.386", "Sc -1.442 4.186 2.362", "Al -2.895 3.344 -2.376", "Al 2.905 3.329 -2.389", "Sc -4.351 -0.849 2.364", "Al 2.909 -3.350 2.372", "Al 1.439 0.840 4.751", "Al -0.001 -1.662 4.756", "Sc 1.454 -4.198 -2.377"]}, "run_times": ["r²SCAN relaxation of the perfect crystal, in the DFT code (4 atoms): 14 s on 8 vCPUs (AMD EPYC).", "a search of a boundary's structures on the learned potential PET-MAD (40 atoms): 36 s on 16 vCPUs (Intel Xeon).", "r²SCAN relaxation of a fault, with single points of it and of the perfect crystal, in the DFT code (40 atoms): 307 s on 16 vCPUs (AMD EPYC).", "a search of a guest's sites and forms on the learned potential PET-MAD (120 atoms): 69 s on 16 vCPUs (AMD EPYC).", "r²SCAN runs of the wide cell without a guest, in the DFT code, 2 runs (120 atoms): 69 to 313 s each on 16 vCPUs (Intel Xeon, Intel Xeon 6975P-C).", "r²SCAN relaxation and single point of a guest at one site, in the DFT code, 5 runs (120 atoms): 726 to 2,889 s each on 16 vCPUs (AMD EPYC 9755, Intel Xeon 6975P-C).", "PBEsol search for the perfect crystal's volume, in the DFT code (4 atoms): 5 s on 8 vCPUs (AMD EPYC).", "PBEsol single points on r²SCAN's structures, in the DFT code, 3 runs (120 atoms): 181 to 427 s each on 16 vCPUs (AMD EPYC, Intel Xeon).", "RPBE search for the perfect crystal's volume, in the DFT code (4 atoms): 6 s on 8 vCPUs (AMD EPYC).", "RPBE single points on r²SCAN's structures, in the DFT code, 3 runs (120 atoms): 209 to 506 s each on 16 vCPUs (AMD EPYC 9755, Intel Xeon, Intel Xeon 6975P-C)."]}